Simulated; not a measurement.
{"film": "amorphous In–Ga–Zn oxide (In:Ga:Zn = 3:2:1)", "defect": "one added O", "series": "Added O atoms in amorphous In–Ga–Zn oxide (In:Ga:Zn = 3:2:1), from site to site", "method": "Plane-wave PAW DFT in our DFT code, at the one k-point (¼, ¼, ¼) and at the film's own fixed lattice. r²SCAN found the structures, with the middle of a smooth cutoff at 330 eV in the searches and then at 540 eV. HSE06, DD-PBE0 and HISS are single points at those structures, at 510 eV. DD-PBE0 has 1/ε∞ = 0.267 of exact exchange, by the film's calculated ε∞, and HISS is a double range-separated hybrid. An even number of electrons was relaxed without spin, and then tested for a lower magnetic state in r²SCAN, but in the hybrids only at a peroxide's saddles with a narrow gap. \"HSE06, relaxed\" is no single point, but has each structure converged again in HSE06. At each charge DFT relaxed starting structures about the site. Where a first round of those gave a form of the wanted sort, with an even number of electrons, a learned potential proposed more. The lowest form of that sort was taken, which needn't be the lowest in the cell. Where hops were searched, it then settled, step by step, into any lower minimum that it reaches with its charge kept, either over less than 0.2 eV or, if that minimum is no hop away, by a way no higher than its lowest hop. The film wasn't annealed about it. At −2 the added O is an oxide ion like the rest, and is taken to be the one that is left over when all O are matched to the perfect film's sites by the least movement. At 0 two O are bonded, as a peroxide. The first starts lay within about 3.5 Å of the chosen O, and were followed wherever they relaxed to. The charge −1, which has one hole within 4.2 Å of the added O, was searched from their forms. A single hole counts as trapped if two atoms have at least 0.45 of its spin in r²SCAN, by Hirshfeld's moments. r²SCAN tends to spread a hole, and to distort the film too little about it. It may find none where a hybrid would, and the hybrids' single points may bind one too weakly. That, or a missed form, would make the correlation energy U too low. So a hole was also relaxed in HSE06 directly, with the metals pushed back from one O near the defect, and the spin set there. It began from r²SCAN's lowest minimum, or from the form with no hole, and r²SCAN's starts may include its result. In \"HSE06, relaxed\", levels and comparisons between sites take the lower of the two forms, unless that hole went over 4.2 Å away. Where it's over 0.1 eV the lower, those comparisons leave out the other methods' values that involve this charge, as a film's means always do. They leave out those values in every method where HSE06's hole didn't stay at the defect, and r²SCAN's lies over 0.2 eV above one that spread or went elsewhere. A hop moves the defect by over 1.5 Å, or changes which anions are bonded to each other. It keeps its charge all the way, and in r²SCAN has a barrier back of at least 0.15 eV. Ways on which the charge leaves for a band weren't aimed at, and don't count. An oxide ion often moves by pushing on the next, so any O within 3 Å of it may make that move. But where the spare's own place moves no more than 1.5 Å, it's called a rearrangement, and isn't ranked among the ion's hops. A peroxide's paths were searched without spin, so a lower one on which its two holes part would be missed. A hop's barrier is r²SCAN's highest saddle over the start, with no zero-point energy or correction for images. Where it has several, those within 0.1 eV of that one were tested too, and some lower ones, as where its prefactor is large. So was every saddle at which a peroxide's bond is over 1.6 Å long, or shared with a third O, as the hybrids raise those. Its rate adds the waiting time over any of them that lengthens the wait by a quarter or more in some method. An untested one may still be the slowest. A rate is along that one way, and counts no time in any minimum but the start. A hop's end may fall further. A single hop may be undone, so these aren't the activation energies of diffusion. Climbing-image nudged elastic bands (NEBs) ran towards the likeliest neighbouring minima. A saddle was sought at each hump, and any that converged was relaxed down both sides, until saddles, or NEBs with no hump, joined the two ends, or a few rounds had run. The lowest hops found are given, with each sort of end in turn. Rates are from harmonic transition-state theory with quantum modes and no thermal expansion, times Skodje and Truhlar's tunnelling factor for a parabolic barrier. A prefactor is one saddle's rate divided by exp(−barrier/kT), so it includes the zero-point energy, which the barrier leaves out. Every method's rate has r²SCAN's prefactor, in which any other mode within 15 cm⁻¹ of zero counts as 15. The modes are the whole cell's, at the lower cutoff. Structures and charges are r²SCAN's. A way that was still unjoined after a few rounds of NEBs was dropped, unless those put it under every joined hop, in which case more were run. In, Ga and Zn count as bonded to O, F or N within 2.65, 2.35 and 2.5 Å, and to Cl within 0.35 more. Two anions are bonded within 2.1 Å, or 2.3 with Cl. A metal's count of O leaves out an added O₂. Its bond to O is broken or made if it passes that length by 0.15 Å on both sides.", "film's_making": "The film is modelled by 8 cubic, periodic and stoichiometric cells of 174 atoms, with no surface and no hydrogen of their own. A learned potential cooled each from a melt, at 10 K/ps from 1,900 to 700 K, at no pressure. r²SCAN relaxed the cells to zero pressure, though a cube keeps a shear stress of about 1 GPa, and aged them: it put a vacancy (neutral, and +2) or a proton at each O, or a hydride beside each metal atom, relaxed, undid that and relaxed again, and kept any form that was over 0.04 eV lower with no O–O or metal–metal bond. A wider search can still find lower ones. A sputtered or ALD film isn't made so, and its structure may differ.", "known_errors": "At 14 sites of seven such defects in two compositions, r²SCAN's search was repeated with about twice the starts and paths. Two, of F and Cl in an O's place, found lower starts and hadn't ended. Of the others' 14 lowest barriers, eight stayed within 0.05 eV, and six fell, by 3 to 23%, so a lower hop is often missed. Converged again in cells four times as large, in r²SCAN at the lower cutoff, 13 barriers moved by 0.06 eV (root mean square; 4% of their mean), and one of them by about 20%. Another, which moves 26 atoms, didn't converge there. At the same structures, 94 r²SCAN barriers, none of them O₂'s, differed in VASP by 0.05 eV (root mean square; 4% of their mean), and the oxide ion's by 9%. Against the RPA at the same structures, 131 barriers of F, Cl, N₂ and the oxide ion differed by 8% in r²SCAN, 4% in HSE06, 5% in DD-PBE0 and 14% in HISS (root mean squares, over their mean of 1.3 eV). But 31 of a peroxide were on average 5% under the RPA's in r²SCAN, and 28% over it in HSE06, 33% in DD-PBE0 and 55% in HISS. These defects' prefactors weren't tested, and nor was the harmonic approximation.", "lab_check": "We know of no measured barrier or rate that is surely this defect's, so these values are unchecked.", "cell": {"atoms": "In36 Ga24 Zn12 O102", "side_Å": 13.07, "film's_density_g/cm³": 6.15}, "site": "cell 7, site 76, an O that was chosen at random, apart from its cell's others", "charges": [{"charge": "−2", "start": {"it_is": "an oxide ion", "its_anions": [{"atom": "O", "its_metals_(and_how_many_O_each_has)": "Ga at 1.80 Å (4 O), In at 2.11 Å (5 O), In at 2.56 Å (5 O)", "Bader_charge_e": -1.26}]}, "other_charges'_lowest_forms,_with_electrons_at_the_conduction_edge": {"0": {"away_Å": 3.8, "over_this_start,_with_that_move_but_no_barrier_eV": {"r²SCAN": 0.92, "HSE06": 1.19, "DD-PBE0": 1.93, "HISS": 2.08, "HSE06, relaxed": 1.27}}, "−1": {"away_Å": 2.9, "over_this_start,_with_that_move_but_no_barrier_eV": {"r²SCAN": 0.61, "HSE06": 0.96, "DD-PBE0": 1.34, "HISS": 1.5, "HSE06, relaxed": 1.0}}}, "search": "22 relaxations at neighbouring places, 22 NEBs and 25 saddles, some of which may be the same", "hops": [{"hop": "the spare oxide ion moves on", "the_spare's_place_moves,_whichever_O_takes_it,_by_Å": 1.55, "saddles_on_the_way": 2, "film's_change": {"furthest_move": "O by 1.55 Å", "move_over_0.5_Å": "5 O and 3 In", "bonds_broken": "5 In–O and 1 Ga–O", "bonds_made": "5 In–O and 1 Ga–O"}, "saddle": {"its_unstable_mode_moves_most": "O", "moving_O's_metals": "Ga at 1.91 Å (4 O), In at 2.21 Å (5 O), In at 2.52 Å (6 O), In at 2.59 Å (5 O)", "atoms_within_3.5_Å_of_the_moving_O_xyz": "O 0.00 0.00 0.00; Ga -0.39 -1.74 -0.67; In 1.52 1.42 0.75; In -0.88 -0.99 2.15; In -0.70 1.86 -1.65; O -0.06 1.73 2.01; O 0.70 -1.63 -2.16; O -2.59 -0.35 1.07; O -1.95 -1.24 -1.65; O -0.34 -2.70 0.93; O 1.23 2.47 -1.06; O -2.57 1.70 -0.69; In -2.13 1.85 1.56; O 3.18 0.17 0.54; Ga -3.16 -0.13 -0.74", "imaginary_wavenumber_cm⁻¹": 121}, "end": {"it_is": "an oxide ion", "its_anions": [{"atom": "O", "its_metals_(and_how_many_O_each_has)": "Ga at 1.88 Å (4 O), In at 2.15 Å (5 O), In at 2.17 Å (5 O)", "Bader_charge_e": -1.31}]}, "end_over_the_start_eV": {"r²SCAN": 0.14, "HSE06": 0.19, "DD-PBE0": 0.2, "HISS": 0.3, "HSE06, relaxed": 0.2}, "barrier_eV": {"r²SCAN": 0.42, "HSE06": 0.47, "DD-PBE0": 0.48, "HISS": 0.56, "HSE06, relaxed": 0.47}, "barrier's_range_across_methods": {"eV": 0.14, "percent_of_their_mean": 30}, "zero-point_change_eV": -0.02, "rates": {"100 °C": {"prefactor_THz": 1.2, "log10_of_the_rate_per_second": {"r²SCAN": 6.4, "HSE06": 5.8, "DD-PBE0": 5.6, "HISS": 4.5, "HSE06, relaxed": 5.7}, "range_in_decades": 1.9}, "250 °C": {"prefactor_THz": 1.1, "log10_of_the_rate_per_second": {"r²SCAN": 8.0, "HSE06": 7.5, "DD-PBE0": 7.4, "HISS": 6.6, "HSE06, relaxed": 7.4}, "range_in_decades": 1.4}, "400 °C": {"prefactor_THz": 1.0, "log10_of_the_rate_per_second": {"r²SCAN": 8.9, "HSE06": 8.5, "DD-PBE0": 8.4, "HISS": 7.8, "HSE06, relaxed": 8.4}, "range_in_decades": 1.1}}}, {"hop": "the spare oxide ion moves on", "the_spare's_place_moves,_whichever_O_takes_it,_by_Å": 2.38, "saddles_on_the_way": 3, "film's_change": {"furthest_move": "O by 2.48 Å", "move_over_0.5_Å": "6 O, 2 In and 1 Ga", "bonds_broken": "2 In–O", "bonds_made": "4 In–O and 2 Ga–O"}, "saddle": {"its_unstable_mode_moves_most": "O", "moving_O's_metals": "In at 1.99 Å (5 O), In at 2.08 Å (6 O)", "atoms_within_3.5_Å_of_the_moving_O_xyz": "O 0.00 0.00 0.00; In 1.62 0.08 1.15; In -1.69 1.18 -0.28; O -1.66 -0.35 -1.89; O 2.75 -0.13 -0.91; In -2.11 -1.97 -0.29; O -1.45 1.86 1.72; O 1.46 -1.91 1.82; Zn 1.83 -1.79 -1.62; O -1.70 -1.83 1.75; O -3.36 -0.16 0.28; Ga -0.23 -2.16 2.71", "imaginary_wavenumber_cm⁻¹": 69}, "end": {"it_is": "an oxide ion", "its_anions": [{"atom": "O", "its_metals_(and_how_many_O_each_has)": "In at 2.04 Å (5 O), Ga at 2.09 Å (5 O), In at 2.22 Å (6 O)", "Bader_charge_e": -1.27}]}, "end_over_the_start_eV": {"r²SCAN": 0.18, "HSE06": 0.2, "DD-PBE0": 0.21, "HISS": 0.31, "HSE06, relaxed": 0.22}, "barrier_eV": {"r²SCAN": 0.73, "HSE06": 0.73, "DD-PBE0": 0.72, "HISS": 0.74, "HSE06, relaxed": 0.75}, "barrier's_range_across_methods": {"eV": 0.03, "percent_of_their_mean": 4}, "zero-point_change_eV": 0.01, "rates": {"100 °C": {"prefactor_THz": 0.072, "log10_of_the_rate_per_second": {"r²SCAN": 0.9, "HSE06": 1.0, "DD-PBE0": 1.1, "HISS": 0.8, "HSE06, relaxed": 0.7}, "range_in_decades": 0.4}, "250 °C": {"prefactor_THz": 0.075, "log10_of_the_rate_per_second": {"r²SCAN": 3.8, "HSE06": 3.9, "DD-PBE0": 3.9, "HISS": 3.7, "HSE06, relaxed": 3.6}, "range_in_decades": 0.3}, "400 °C": {"prefactor_THz": 0.076, "log10_of_the_rate_per_second": {"r²SCAN": 5.4, "HSE06": 5.4, "DD-PBE0": 5.5, "HISS": 5.3, "HSE06, relaxed": 5.3}, "range_in_decades": 0.2}}}]}, {"charge": "0", "start": {"it_is": "a peroxide ion", "bonds": ["O–O at 1.470 Å"], "its_anions": [{"atom": "O", "its_metals_(and_how_many_O_each_has)": "In at 2.12 Å (6 O), In at 2.18 Å (5 O)", "Bader_charge_e": -0.7}, {"atom": "O", "its_metals_(and_how_many_O_each_has)": "In at 2.19 Å (6 O), In at 2.25 Å (6 O)", "Bader_charge_e": -0.71}]}, "other_charges'_lowest_forms,_with_electrons_at_the_conduction_edge": {"−1": {"away_Å": 2.8, "over_this_start,_with_that_move_but_no_barrier_eV": {"r²SCAN": -0.3, "HSE06": -0.23, "DD-PBE0": -0.59, "HISS": -0.58, "HSE06, relaxed": -0.27}}, "−2": {"away_Å": 3.8, "over_this_start,_with_that_move_but_no_barrier_eV": {"r²SCAN": -0.92, "HSE06": -1.19, "DD-PBE0": -1.93, "HISS": -2.08, "HSE06, relaxed": -1.27}}}, "search": "36 relaxations at neighbouring places, 14 NEBs and 17 saddles, some of which may be the same", "hops": [{"hop": "the O–O bond passes to another pair of O", "saddles_on_the_way": 1, "film's_change": {"furthest_move": "O by 1.55 Å", "move_over_0.5_Å": "3 O and 1 In", "bonds_broken": "1 In–O", "bonds_made": "2 In–O"}, "saddle": {"its_unstable_mode_moves_most": "O", "bonds": ["O–O at 1.965 Å"], "its_anions": [{"atom": "O", "its_metals_(and_how_many_O_each_has)": "Ga at 1.90 Å (4 O), Zn at 2.03 Å (4 O), In at 2.18 Å (6 O)", "Bader_charge_e": -1.01}, {"atom": "O", "its_metals_(and_how_many_O_each_has)": "In at 2.15 Å (6 O), In at 2.26 Å (6 O)", "Bader_charge_e": -0.66}], "moving_O's_metals": "In at 2.15 Å (6 O), In at 2.26 Å (6 O)", "atoms_within_3.5_Å_of_the_moving_O_xyz": "O 0.00 0.00 0.00; O 1.42 -0.85 -1.05; O -1.47 0.88 1.24; In 1.61 -0.86 1.12; In -2.08 0.44 -0.75; Ga 2.43 0.76 -1.16; O -1.70 -1.12 -2.16; O 2.77 0.94 0.69; O 1.33 0.25 2.84; O -1.39 2.60 -1.27; O 1.17 -2.84 1.41; O 0.69 3.16 1.00; O -1.91 -2.57 1.20; In -1.38 3.03 0.99; O 1.73 1.77 -2.48", "imaginary_wavenumber_cm⁻¹": 306}, "end": {"it_is": "a peroxide ion", "bonds": ["O–O at 1.544 Å"], "its_anions": [{"atom": "O", "its_metals_(and_how_many_O_each_has)": "In at 2.14 Å (6 O), In at 2.50 Å (6 O)", "Bader_charge_e": -0.67}, {"atom": "O", "its_metals_(and_how_many_O_each_has)": "Ga at 1.94 Å (4 O), Zn at 2.07 Å (4 O), In at 2.37 Å (6 O)", "Bader_charge_e": -0.79}]}, "end_over_the_start_eV": {"r²SCAN": 0.7, "HSE06": 0.77, "DD-PBE0": 0.78, "HISS": 0.85, "HSE06, relaxed": 0.76}, "barrier_eV": {"r²SCAN": 1.14, "HSE06": 1.61, "DD-PBE0": 1.66, "HISS": 1.98, "HSE06, relaxed": 1.61}, "barrier's_range_across_methods": {"eV": 0.84, "percent_of_their_mean": 53}, "zero-point_change_eV": -0.06, "rates": {"100 °C": {"prefactor_THz": 71.0, "log10_of_the_rate_per_second": {"r²SCAN": -1.5, "HSE06": -7.9, "DD-PBE0": -8.6, "HISS": -12.9, "HSE06, relaxed": -7.9}, "range_in_decades": 11.4}, "250 °C": {"prefactor_THz": 53.0, "log10_of_the_rate_per_second": {"r²SCAN": 2.8, "HSE06": -1.8, "DD-PBE0": -2.3, "HISS": -5.3, "HSE06, relaxed": -1.8}, "range_in_decades": 8.1}, "400 °C": {"prefactor_THz": 47.0, "log10_of_the_rate_per_second": {"r²SCAN": 5.2, "HSE06": 1.6, "DD-PBE0": 1.2, "HISS": -1.1, "HSE06, relaxed": 1.6}, "range_in_decades": 6.3}}}], "barriers_of_the_other_hops_that_were_found,_in_r²SCAN_at_the_lower_cutoff_eV": [1.15, 1.29, 1.32, 1.49, 1.63, 1.69, 1.87], "notes": ["In r²SCAN, HSE06, DD-PBE0, HISS and relaxed HSE06, another charge's lowest form lies under the top of every hop that was found, so it may sooner change its charge in a film that has free electrons. Doing so in place may take more."]}], "note_on_the_runs": "A run of rough relaxations has up to four, with the time of all and the steps of the longest.", "run_times": ["rough r²SCAN relaxations of a search, in our DFT code, 15 runs (175 atoms): 827 to 1,700 s each on 4 vCPUs (Intel Xeon).", "rough r²SCAN bands, with their saddles and descents, in our DFT code, 36 runs (175 atoms): 447 to 4,458 s each on 4 vCPUs (AMD EPYC, AMD EPYC 9755, Intel Xeon).", "r²SCAN saddle search and single point, in our DFT code, 3 runs (175 atoms): 326 to 777 s each on 8 vCPUs (AMD EPYC, Intel Xeon).", "single points in HSE06, DD-PBE0, HISS, with the search for lower states, in our DFT code, 6 runs (175 atoms): 782 to 2,821 s each on 16 vCPUs (AMD EPYC, AMD EPYC 9755, Intel Xeon, Intel Xeon 6975P-C, Intel Xeon Platinum 8259CL).", "HSE06 saddle search and single point, in our DFT code, 3 runs (175 atoms): 755 to 1,622 s each on 16 vCPUs (AMD EPYC, Intel Xeon, Intel Xeon 6975P-C).", "r²SCAN relaxation and single point, in our DFT code, 3 runs (175 atoms): 205 to 588 s each on 8 vCPUs (AMD EPYC, Intel Xeon).", "HSE06 relaxation and single point, in our DFT code, 3 runs (175 atoms): 681 to 852 s each on 16 vCPUs (AMD EPYC 9755).", "the whole cell's rough r²SCAN force constants, by finite differences, in our DFT code, 5 runs (175 atoms): 13,523 to 18,410 s each on 4 vCPUs (AMD EPYC, AMD EPYC 9755)."]}